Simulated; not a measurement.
{"formula": "Y3AuO6", "space_group": "P-1", "property": "infrared spectrum", "method": {"name": "r²SCAN, from the harmonic vibrations at Γ and the Born charges", "program": "dft", "known_error": "In our tests of r²SCAN on 200 measured infrared and Raman lines of 41 crystals, half of the frequencies were within 1.6% and nine in ten within 7%, soft ones worst, but no intensity was compared with a measurement."}, "notes": ["By symmetry, the optical modes are 12Ag, seen in Raman spectra alone; and 15Au, seen in infrared spectra alone.", "Only a few kinds of bond are examined in naming a mode's motion, so it may also stretch others.", "The lines are at their harmonic, transverse frequencies. Stability away from Γ wasn't calculated. Intensities are areas, averaged over directions and for a mole of the formula as it's written. A relative one has the largest as 100, and is null where symmetry forbids the line. Only the main shares of the kinetic energy are given.", "The values leave out spin–orbit coupling.", "The remaining notes are on the crystal's structure and ground state.", "In our tests on compounds of Rh, Ir, Pd, Pt or Au with oxygen or a halogen, the gap in r²SCAN was typically 30 to 50% narrower than HSE06's, which may itself be too wide."], "caution": "Some of these results are doubtful; see the notes after them.", "values": {"infrared_active_lines": 15, "strongest_line_cm-1": 331, "its_intensity_km_per_mol": 1396, "total_intensity_km_per_mol": 7765, "highest_polar_longitudinal_frequency_cm-1": 686, "lines": [{"frequency_cm-1": 100, "symmetry": "Au", "relative_intensity": 11, "raman_active": false, "kinetic_energy": "Y 62%, Au 20%, O 18%"}, {"frequency_cm-1": 114, "symmetry": "Au", "relative_intensity": 4, "raman_active": false, "kinetic_energy": "Au 48%, Y 47%"}, {"frequency_cm-1": 143, "symmetry": "Ag", "relative_intensity": null, "raman_active": true, "kinetic_energy": "Y 91%"}, {"frequency_cm-1": 147, "symmetry": "Au", "relative_intensity": 6, "raman_active": false, "kinetic_energy": "Y 70%, Au 26%"}, {"frequency_cm-1": 161, "symmetry": "Au", "relative_intensity": 5, "raman_active": false, "kinetic_energy": "Y 73%, Au 23%"}, {"frequency_cm-1": 173, "symmetry": "Ag", "relative_intensity": null, "raman_active": true, "kinetic_energy": "Y 87%"}, {"frequency_cm-1": 183, "symmetry": "Au", "relative_intensity": 5, "raman_active": false, "kinetic_energy": "Y 61%, Au 30%"}, {"frequency_cm-1": 226, "symmetry": "Ag", "relative_intensity": null, "raman_active": true, "kinetic_energy": "Y 66%, O 34%"}, {"frequency_cm-1": 258, "symmetry": "Au", "relative_intensity": 13, "raman_active": false, "kinetic_energy": "Y 67%, O 21%"}, {"frequency_cm-1": 280, "symmetry": "Ag", "relative_intensity": null, "raman_active": true, "kinetic_energy": "O 69%, Y 31%"}, {"frequency_cm-1": 297, "symmetry": "Au", "relative_intensity": 56, "raman_active": false, "kinetic_energy": "O 72%, Y 24%"}, {"frequency_cm-1": 302, "symmetry": "Ag", "relative_intensity": null, "raman_active": true, "kinetic_energy": "O 89%"}, {"frequency_cm-1": 318, "symmetry": "Au", "relative_intensity": 72, "raman_active": false, "kinetic_energy": "O 76%, Y 22%"}, {"frequency_cm-1": 331, "symmetry": "Au", "relative_intensity": 100, "raman_active": false, "kinetic_energy": "O 85%"}, {"frequency_cm-1": 356, "symmetry": "Ag", "relative_intensity": null, "raman_active": true, "kinetic_energy": "O 94%"}, {"frequency_cm-1": 366, "symmetry": "Ag", "relative_intensity": null, "raman_active": true, "kinetic_energy": "O 98%"}, {"frequency_cm-1": 370, "symmetry": "Au", "relative_intensity": 22, "raman_active": false, "kinetic_energy": "O 93%"}, {"frequency_cm-1": 384, "symmetry": "Au", "relative_intensity": 20, "raman_active": false, "kinetic_energy": "O 97%"}, {"frequency_cm-1": 397, "symmetry": "Ag", "relative_intensity": null, "raman_active": true, "kinetic_energy": "O 98%"}, {"frequency_cm-1": 435, "symmetry": "Au", "relative_intensity": 65, "raman_active": false, "kinetic_energy": "O 87%"}, {"frequency_cm-1": 445, "symmetry": "Ag", "relative_intensity": null, "raman_active": true, "kinetic_energy": "O 98%"}, {"frequency_cm-1": 464, "symmetry": "Au", "relative_intensity": 92, "raman_active": false, "kinetic_energy": "O 94%"}, {"frequency_cm-1": 565, "symmetry": "Au", "relative_intensity": 56, "raman_active": false, "kinetic_energy": "O 92%", "motion": "stretches Au–O"}, {"frequency_cm-1": 575, "symmetry": "Ag", "relative_intensity": null, "raman_active": true, "kinetic_energy": "O 100%", "motion": "stretches Au–O"}, {"frequency_cm-1": 611, "symmetry": "Ag", "relative_intensity": null, "raman_active": true, "kinetic_energy": "O 99%"}, {"frequency_cm-1": 631, "symmetry": "Au", "relative_intensity": 28, "raman_active": false, "kinetic_energy": "O 93%", "motion": "stretches Au–O"}, {"frequency_cm-1": 647, "symmetry": "Ag", "relative_intensity": null, "raman_active": true, "kinetic_energy": "O 99%", "motion": "stretches Au–O"}]}, "structure": {"cell": {"a": 3.579, "b": 5.53, "c": 7.017, "alpha": 90.02, "beta": 102.73, "gamma": 91.22}, "sites": [["Y", "1a", 0, 0, 0], ["Y", "2i", 0.3888, 0.4694, 0.7357], ["Au", "1b", 0, 0, 0.5], ["O", "2i", 0.1274, 0.7985, 0.2879], ["O", "2i", 0.1641, 0.3135, 0.3931], ["O", "2i", 0.478, 0.7439, 0.9716]], "relaxed_in": "r²SCAN", "starting_structure": "a guess, made by putting other elements into another crystal's structure, and relaxing or resizing it with learned potentials"}, "ground_state": {"method": "r²SCAN", "program": "dft", "energy_above_hull_meV_per_atom": 0, "magnetic_order": "none"}, "notes_on_the_results": {"notes": ["The second strongest line, at 464 cm⁻¹, is 92% as strong as the strongest, so a small error could make them change places.", "The Born charges, as means over directions and each element's atoms, are 3.95 for Y, 1.90 for Au and −2.29 for O. A line's dipole needn't follow from the mean Born charges, since their principal values run from 3.16 to 4.59 for Y, from 0.33 to 3.01 for Au and from −3.10 to −1.44 for O."]}, "run_times": {"this_property": ["r²SCAN DFPT Γ-point phonons, permittivity and Born charges with their ground state (10 atoms, 108 k-points, further k-points of its own for the field's response): 32 s on 16 vCPUs (AMD EPYC)."]}}